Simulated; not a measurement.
{"formula": "Zn4P6N12Te", "space_group": "I-43m", "property": "elastic stiffness", "method": {"name": "r²SCAN, from the stresses under strains of about 1% with the atoms relaxed, at 0 K", "program": "dft", "known_error": "In our tests of r²SCAN on semiconductors and insulators without moments, the bulk modulus was typically 6% from the measured one (167 crystals), and the shear modulus 4%, mostly too high (57)."}, "notes": ["The constants are the independent ones, in Voigt's notation.", "The first three moduli are a polycrystal's, as Hill's means of Reuss's and Voigt's bounds, and they give the sound speeds and the Debye temperature. The hydrostatic bulk modulus is a single crystal's, in the limit of zero pressure. The minimum conductivity is Cahill's estimate of what vibrations alone would carry in the same solid fully disordered, at high temperature, and isn't the crystal's.", "An elastically stable crystal can still have unstable vibrations.", "The values leave out spin–orbit coupling.", "The remaining notes are on the crystal's structure and ground state.", "The gap in r²SCAN is typically 20 to 30% too narrow, by our tests.", "With spin–orbit coupling a gap in r²SCAN is usually too narrow, so it needn't be nearer the real one than the gap without."], "structure": {"cell": {"a": 8.3}, "sites": [["Zn", "8c", 0.1804, 0.1804, 0.1804], ["P", "12d", 0.25, 0.5, 0], ["N", "24g", 0.1423, 0.1423, 0.4172], ["Te", "2a", 0, 0, 0]], "relaxed_in": "r²SCAN", "starting_structure": "a guess, made by putting other elements into another crystal's structure, and relaxing or resizing it with learned potentials"}, "values": {"bulk_modulus_GPa": 167, "shear_modulus_GPa": 84.7, "young_modulus_GPa": 217, "poisson_ratio": 0.28, "elastically_stable": true, "elastic_constants_GPa": {"C11": 254, "C12": 124, "C44": 101}, "density_g_per_cm3": 4.32, "hydrostatic_bulk_modulus_GPa": 167, "bulk_modulus_bounds_GPa": [167, 167], "shear_modulus_bounds_GPa": [82.7, 86.8], "universal_anisotropy_index": 0.25, "bulk_over_shear_modulus": 1.97, "young_moduli_along_x_y_z_GPa": [172, 172, 172], "linear_compressibilities_along_x_y_z_per_TPa": [2.0, 2.0, 2.0], "longitudinal_sound_speed_km_per_s": 8.06, "transverse_sound_speed_km_per_s": 4.43, "mean_sound_speed_km_per_s": 4.94, "debye_temperature_K": 635, "minimum_lattice_thermal_conductivity_W_per_m_K": 1.8}, "measured": ["Measured: density 4.32 g/cm³ (calculated from X-ray cell).", "Measured: density 4.32 g/cm³ (cubic, from X-ray cell)."], "ground_state": {"method": "r²SCAN", "program": "dft", "energy_above_hull_meV_per_atom": 0, "magnetic_order": "none"}, "run_times": {"this_property": ["r²SCAN relaxation in a fixed cell for the elastic constants, 2 runs (23 atoms, 4×4×4 k-mesh): 18 s (5 steps) and 38 s (6 steps) on 16 vCPUs (AMD EPYC).", "r²SCAN relaxation in a fixed cell for the elastic constants (23 atoms, 4×4×4 k-mesh, 2 steps): 22 s on 4 vCPUs (AMD EPYC).", "Together these used 16 vCPU-minutes."]}}